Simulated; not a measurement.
{"formula": "K2SiS3", "space_group": "P-1", "property": "effective masses", "method": {"name": "r²SCAN+rVV10 without spin–orbit coupling or phonons, as the bare bands' conductivity masses, averaged over each edge's carriers at 300 K", "program": "The DFT code and BoltzTraP2 26.3.1", "known_error": "We have no test on bands as narrow as its holes', whose masses depend strongly on the functional, and whose real carriers often hop as small polarons, while in our tests the electrons' masses of 12 semiconductors were 8% off HSE06's."}, "notes": ["A carrier's mass is the harmonic mean over directions.", "The distance to the next band is the least at one k-point, among the states within 0.1 eV of the edge.", "Coordinates of k are in the reciprocal axes of the conventional cell.", "The remaining notes are on the crystal's structure and ground state.", "The gap in r²SCAN+rVV10 is typically 20 to 30% too narrow, by our tests."], "values": {"electron_mass_mₑ": 1.0, "electron_masses_by_direction_mₑ": {"at 13° from c": 0.58, "at 8° from the normal to the bc plane": 1.1, "at 18° from the normal to the ac plane": 2.9}, "electron_density_of_states_mass_mₑ": 1.2, "effective_density_of_conduction_states_at_300_K_per_cm3": 3.4e+19, "conduction_bottom_at": "zone-boundary point k = (0, 0.5, 0)", "distance_to_the_next_conduction_band_eV": 0.86, "hole_mass_mₑ": 4.8, "hole_masses_by_direction_mₑ": {"at 8° from [11−1]": 2.9, "at 13° from [1−11]": 5.9, "at 17° from [1−1−1]": 10}, "hole_density_of_states_mass_mₑ": 5.6, "effective_density_of_valence_states_at_300_K_per_cm3": 3.4e+20, "valence_top_at": "Γ", "distance_to_the_next_valence_band_eV": 0.02}, "structure": {"cell": {"a": 6.595, "b": 7.096, "c": 8.107, "alpha": 73.75, "beta": 69.21, "gamma": 65.06}, "sites": [["K", "2i", 0.085, 0.2018, 0.1339], ["K", "2i", 0.3345, 0.5603, 0.3093], ["Si", "2i", 0.3712, 0.0562, 0.6827], ["S", "2i", 0.1788, 0.3669, 0.7209], ["S", "2i", 0.2771, 0.9704, 0.486], ["S", "2i", 0.3794, 0.8271, 0.907]], "relaxed_in": "r²SCAN+rVV10", "starting_structure": "a guess, made by putting other elements into another crystal's structure, and relaxing or resizing it with learned potentials"}, "ground_state": {"method": "r²SCAN+rVV10", "program": "dft", "energy_above_hull_meV_per_atom": 0, "magnetic_order": "none"}, "run_times": {"this_property": ["r²SCAN+rVV10 single point with band energies, 5 runs (12 atoms, 36 k-points): from 8 s (bands at 106 k-points) to 16 s (bands at 302 k-points) on 16 vCPUs (Intel Xeon), summing to 67 s.", "BoltzTraP2, band interpolation and Boltzmann transport (12 atoms, 5 bands, 637 irreducible k-points): 11 s on 4 vCPUs (AMD EPYC).", "Together these used 19 vCPU-minutes."]}}